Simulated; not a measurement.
{"formula": "ScRh3Sb2", "space_group": "C2/m", "property": "plasma frequency and Fermi velocity", "method": {"name": "r²SCAN", "program": "The DFT code and BoltzTraP2 26.3.1", "known_error": "In our tests on 28 metals, its plasma frequencies missed the measured ones by 13% in the median and were mostly too high, most of all in the magnets Fe and FeSn, at 1.7 and 2.6 times the measured."}, "notes": ["BoltzTraP2 interpolated the bands from 514 irreducible k-points. The sums over the Fermi surface are at 300 K, without spin–orbit coupling. The plasma frequency is Drude's, unscreened. All electrons are taken to have one mean free path λ, which isn't calculated. Correlations that make electrons heavier are left out."], "caution": "The crystal's structure or ground state is in some doubt; see the notes after the results.", "values": {"plasma_frequency_eV": 1.99, "rms_fermi_velocity_1e5_m_per_s": 2.46, "resistivity_times_mean_free_path_1e-16_ohm_m2": 34.9, "lowest_plasma_frequency_eV": 1.4, "highest_plasma_frequency_eV": 2.68, "resistivity_times_mean_free_path_along_best_axis_1e-16_ohm_m2": 19.7, "resistivity_times_mean_free_path_along_worst_axis_1e-16_ohm_m2": 64.0}, "structure": {"cell": {"a": 18.146, "b": 4.167, "c": 9.352, "beta": 110.74}, "sites": [["Sc", "2a", 0, 0, 0], ["Sc", "4i", 0.1345, 0, 0.7043], ["Rh", "2d", 0, 0.5, 0.5], ["Rh", "4i", 0.035, 0, 0.3158], ["Rh", "4i", 0.2078, 0, 0.4068], ["Rh", "4i", 0.3089, 0, 0.0467], ["Rh", "4i", 0.3987, 0, 0.8387], ["Sb", "4i", 0.189, 0, 0.1269], ["Sb", "4i", 0.3621, 0, 0.5365], ["Sb", "4i", 0.4551, 0, 0.1904]], "relaxed_in": "r²SCAN", "starting_structure": "a guess, made by putting other elements into a known structure and scaling its cell"}, "ground_state": {"method": "r²SCAN", "program": "dft", "energy_above_hull_meV_per_atom": 122, "magnetic_order": "none"}, "notes_on_the_results": {"notes": ["The plasma frequency is 2.68 eV along b, 1.65 at 13° from [101] and 1.40 at 23° from c, with a root mean square of 1.99. On their own k-mesh, these sums have 0.46 states per eV and atom at the Fermi level.", "The resistivity times λ is 19.7 × 10⁻¹⁶ Ω m² along b, 51.2 at 16° from the normal to the bc plane and 64.0 at 16° from c, with a harmonic mean of 34.9.", "The remaining notes are on the crystal's structure and ground state.", "The crystal's relaxation moved far from the starting structure."]}, "run_times": {"this_property": ["r²SCAN single point with band energies, 5 runs (18 atoms, 160 k-points): from 24 s (bands at 69 k-points) to 2.2 min (bands at 320 k-points) on 16 vCPUs (Intel Xeon), summing to 6.2 min.", "BoltzTraP2, band interpolation and Boltzmann transport, 3 runs (18 atoms, 7 bands): from 3 s (69 irreducible k-points) to 4 s (514 irreducible k-points) on 4 vCPUs (AMD EPYC), summing to 10 s.", "Together these used 1.7 vCPU-hours."]}}